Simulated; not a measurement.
{"material": "R3m MoS₂(0001) on Pmc2₁ AlInN₂(010) [wurtzite (10-10)]", "family": "junctions of semiconductors and insulators", "design": {"substrate": "AlInN2", "film": "MoS2 R3m", "fit": 1}, "method": "One abrupt interface between two stoichiometric slabs in vacuum, at 0 K, with the film strained to the substrate. Indices are on the axes of each space group's standard setting. Each crystal was relaxed beforehand in r²SCAN+rVV10 in VASP. The learned potential PET-MAD ranked its faces and endings, and with D3 chose the arrangement, and but for magnetic metals and some other magnets set the film's thinning and inner displacements and each slab's far face, which DFT holds as they are. r²SCAN+rVV10 in our DFT code (PAW, 480 eV, dipole correction) relaxed up to 6 Å on each side of the interface, and the same atoms of each slab alone, for up to three pairs of endings. The values are those of the pair with the highest work of separation less the cost of its two cuts, which is the potential's less what the bare slabs gain in DFT. Band edges are those of the unstrained bulk crystals in HSE06, plus any spin–orbit shift from r²SCAN in VASP, lined up by the atoms' potentials in each slab's middle, and followed to the interface along any field there.", "check_against_measurements": {"summary": "The valence offsets were compared with published measurements on 103 pairs, whatever face was measured, and the conduction offsets on 40, many of them derived from measured gaps. They were 0.91 and 0.93 eV off (root mean square). Half of the valence offsets were within 0.38 eV, but 19 missed by over 1 eV, and the worst by 3.9 eV. Sorted afterwards, those with a face that is said to be made neutral by a partly filled plane, or with a warning of a field, did no better than predicting no change, and those with a gap of over 6 eV were about 1.2 eV off. The work and the dipole are unchecked. About a fifth of the library was added after this comparison: most of its magnets, ordered alloys and semimetals, every crystal of over 24 atoms, and those with Pr, Nd or a noble gas.", "properties": {"valence offset": {"bar": "missed, with a mean error in a change of 0.92 eV, against a bar of 0.35 and 1.76 for predicting no change", "least_change_taken_as_resolved": "0.95 eV"}, "conduction offset": {"bar": "missed, with a mean error in a change of 0.70 eV, against a bar of 0.35 and 1.42 for predicting no change", "least_change_taken_as_resolved": "0.95 eV"}}}, "known_limit": "Our DFT code often warns that a k-mesh, which is shifted off Γ, lacks the crystal's symmetry. For 107 bulk crystals with that warning, the HSE06 gaps were within 0.1 eV of VASP's. Its effect on the slabs is untested.", "warnings": ["Under this face, AlInN₂'s ordered cell has planes with unlike shares of In and Al, where a random alloy's are alike. So its bare levels and the values belong to this ordering and ending, and needn't be the alloy's.", "AlInN₂ is a small ordered cell, which stands for a crystal whose mixed atoms are usually disordered. Its gap and band edges may differ from a random one's by a few tenths of an eV.", "Nothing tests how far the two crystals would react in time, or whether this interface could be grown. Other faces, endings or oxygen contents can give very different values."], "substrate": {"formula": "AlInN2", "space_group": "Pmc2_1", "lattice_lengths_A": [3.288, 5.762, 5.368], "face": "(010)", "cells_in_the_ending": 1, "outer_planes_before_relaxing": "InN, AlN at 1.0 Å, AlN at 2.7 Å", "on_the_relaxed_bare_face": "each element's outermost atom lies at a depth of 0.0 Å for N, 0.1 Å for In and 0.8 Å for Al", "hse06_gap_eV": 2.51, "r2scan_rvv10_gap_without_spin_orbit_coupling_eV": 1.75, "spin_orbit_coupling_included": true, "bare_ionisation_energy_eV": 6.04, "bare_electron_affinity_eV": 3.52}, "film": {"formula": "MoS2", "space_group": "R3m", "lattice_lengths_A": [3.178, 3.178, 18.608], "face": "(0001)", "cells_in_the_ending": 1, "outer_planes_before_relaxing": "S, Mo at 1.6 Å", "on_the_relaxed_bare_face": "each element's outermost atom lies at a depth of 0.0 Å for S and 1.6 Å for Mo", "note": "The lattice lengths are the unstrained crystal's, and the bare levels the strained film's.", "hse06_gap_eV": 1.41, "r2scan_rvv10_gap_without_spin_orbit_coupling_eV": 1.02, "spin_orbit_coupling_included": true, "bare_ionisation_energy_eV": 5.75, "bare_electron_affinity_eV": 4.34}, "fit": "2 cells of MoS₂(0001) on 1 of AlInN₂(010), with [1-210] along [100], in 17.7 Å² and 56 atoms; the film is strained by +3.5% and −2.5% in the plane and +0.3% along its normal", "values": {"valence_offset_eV": 0.13, "conduction_offset_eV": -0.97, "work_of_separation_J_per_m2": 0.69, "shortest_distance_across_A": 2.77, "interface_dipole_eV": -0.15, "alignment": "between types I and II, as the two valence edges are nearly level"}, "standard_errors": {}, "definitions": {"valence_offset_eV": "The film's valence edge less the substrate's.", "conduction_offset_eV": "The film's conduction edge less the substrate's.", "work_of_separation_J_per_m2": "The energy to part the interface into two relaxed slabs, with the film still strained.", "shortest_distance_across_A": "The shortest distance between an atom of the substrate and one of the film.", "interface_dipole_eV": "How far joining raises the film's levels against the substrate's, from where a common vacuum level puts them."}, "search": ["the learned potential PET-MAD, with D3's dispersion, relaxed 32 placings, and has a work of separation of 0.71 J/m² for this one", "AlInN₂ ends, before relaxing and in one cell of its face, in InN, AlN at 1.0 Å, AlN at 2.7 Å", "MoS₂ ends, before relaxing and in one cell of its face, in S, Mo at 1.6 Å", "AlInN₂'s indices are on its ordered cell's axes, and its (010) is the (10-10) face of its parent wurtzite"], "other_endings": [], "bonding": "shortest distance across 2.77 Å (S–In, the film's atom first); contacts within 1.17 times their covalent radii and 0.7 Å of both atoms' shortest: S–In 5.7 per nm² at 2.77 Å", "structure": {"cell_A": [[3.288, 0.0, 0.0], [0.0, 5.368, 0.0], [0.0, 0.0, 60.48]], "symbols": "In N Al N N Al N In In N Al N N Al N In In N Al N N Al N In In N Al N N Al N In S Mo S S Mo S S Mo S S Mo S S Mo S S Mo S S Mo S S Mo S", "substrate_atoms": 32, "positions_from_the_learned_potential_A": [[3.29, 5.17, 7.87], [3.29, 3.13, 7.71], [1.64, 2.66, 8.49], [1.64, 0.78, 8.73], [1.64, 3.48, 10.26], [1.64, 5.35, 10.47], [3.29, 0.51, 11.29], [3.29, 2.69, 11.35], [0.0, 5.36, 13.38], [0.0, 3.18, 13.46], [1.64, 2.67, 14.32], [1.64, 0.8, 14.48], [1.64, 3.48, 16.02], [1.64, 5.36, 16.17], [0.0, 0.5, 17.04], [0.0, 2.68, 17.12], [0.0, 5.36, 19.14], [0.0, 3.18, 19.22], [1.64, 2.67, 20.09], [1.64, 0.8, 20.24], [1.64, 3.48, 21.78], [1.64, 5.36, 21.93], [0.0, 0.5, 22.8], [0.0, 2.68, 22.88], [3.29, 0.01, 24.9], [0.0, 3.2, 24.97], [1.65, 2.67, 25.81], [1.64, 0.8, 25.97], [1.64, 3.49, 27.54], [1.65, 0.01, 27.74], [0.0, 0.5, 28.49], [0.0, 2.57, 28.49], [1.65, 0.26, 52.77], [1.65, 2.06, 51.22], [1.65, 0.25, 49.67], [0.01, 4.81, 46.64], [0.01, 1.25, 45.09], [0.01, 4.81, 43.54], [0.01, 1.23, 40.42], [1.66, 0.35, 38.87], [0.01, 1.23, 37.32], [1.66, 0.38, 34.32], [1.66, 2.17, 32.75], [1.66, 0.37, 31.21], [0.01, 2.94, 52.77], [0.01, 4.75, 51.22], [0.01, 2.94, 49.67], [1.66, 2.13, 46.64], [1.66, 3.93, 45.09], [1.65, 2.12, 43.54], [1.66, 3.92, 40.42], [0.01, 3.04, 38.87], [1.65, 3.91, 37.32], [0.02, 3.06, 34.3], [0.02, 4.88, 32.76], [0.02, 3.07, 31.22]], "relaxed_positions_A": [[3.29, 5.17, 7.87], [3.29, 3.13, 7.71], [1.64, 2.66, 8.49], [1.64, 0.78, 8.73], [1.64, 3.48, 10.26], [1.64, 5.35, 10.47], [3.29, 0.51, 11.29], [3.29, 2.69, 11.35], [0.0, 5.36, 13.38], [0.0, 3.18, 13.46], [1.64, 2.67, 14.32], [1.64, 0.8, 14.48], [1.64, 3.48, 16.02], [1.64, 5.36, 16.17], [0.0, 0.5, 17.04], [0.0, 2.68, 17.12], [0.0, 5.36, 19.14], [0.0, 3.18, 19.22], [1.64, 2.67, 20.09], [1.64, 0.8, 20.24], [1.64, 3.48, 21.78], [1.64, 5.36, 21.93], [0.0, 0.5, 22.8], [0.0, 2.68, 22.88], [3.29, 0.01, 24.91], [0.0, 3.19, 24.98], [1.65, 2.67, 25.82], [1.65, 0.8, 26.0], [1.65, 3.49, 27.54], [1.65, 0.0, 27.75], [0.0, 0.49, 28.52], [0.0, 2.57, 28.48], [1.65, 0.21, 52.81], [1.65, 2.02, 51.26], [1.65, 0.21, 49.71], [0.01, 4.77, 46.68], [0.01, 1.2, 45.13], [0.01, 4.76, 43.58], [0.01, 1.19, 40.46], [1.66, 0.31, 38.91], [0.01, 1.19, 37.36], [1.65, 0.38, 34.31], [1.65, 2.16, 32.73], [1.65, 0.36, 31.19], [0.01, 2.9, 52.81], [0.01, 4.7, 51.26], [0.01, 2.89, 49.71], [1.66, 2.08, 46.68], [1.66, 3.89, 45.13], [1.66, 2.08, 43.58], [1.66, 3.87, 40.46], [0.01, 2.99, 38.91], [1.66, 3.87, 37.36], [0.01, 3.05, 34.28], [0.01, 4.88, 32.76], [0.01, 3.07, 31.2]], "largest_force_eV_per_A": 0.016}, "run_times": ["structure search with the learned potential PET-MAD and D3 (56 atoms): 116 s on 16 vCPUs (AMD EPYC).", "r²SCAN+rVV10 potentials and edges of a bulk crystal in our DFT code, 2 runs (3 to 8 atoms): 5 to 9 s each on 16 vCPUs (AMD EPYC).", "HSE06 band edges of a bulk crystal in our DFT code, 2 runs (3 to 8 atoms): 9 to 17 s each on 16 vCPUs (AMD EPYC).", "r²SCAN+rVV10 relaxation of a slab in our DFT code, 3 runs (24 to 56 atoms): 17 to 161 s each on 16 vCPUs (AMD EPYC, Intel Xeon).", "r²SCAN+rVV10 single point of a slab in our DFT code, 3 runs (24 to 56 atoms): 15 to 90 s each on 16 vCPUs (AMD EPYC, Intel Xeon)."]}